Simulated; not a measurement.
{"formula": "Sr2IrIn3", "space_group": "P6_3/mmc", "property": "orbital make-up of the electronic states", "method": {"name": "r²SCAN, with Löwdin's projections of the states", "program": "our DFT code", "known_error": "In our tests on 61 crystals, our DFT code and VASP agreed within 0.05 eV on a centre and 1 point on a share nine times in ten, but another choice of orbitals often changes a share by 10 to 60% of itself, and typically moves a centre by 0.1 eV, or by 0.3 for an early metal's d and 0.7 for a metal's p."}, "notes": ["Our DFT code projects the states on free atoms' orbitals, made orthogonal by Löwdin's method, and our own script averages over energy, so counts and shares are approximate.", "A shell's centre is the mean energy of the middle 80% of its filled states, over all its element's atoms, and its marks are the means around their 10% and 90% points. Its count includes its share of the bonds, so a formally empty shell has one too.", "Energies are from the Fermi level, and states are counted down to −12 eV, or −17 for In 5s and In 5p. A shell may have gaps between its marks, so its centre is a mean and needn't be a level. Weight in a distant band can pull a mark far out, and the centre too.", "Densities of states are of both spins, and are converged to about 5%, except beside narrow peaks and in dips. Those at the Fermi level are averaged over about 0.1 eV, so beside a steep edge they take in its tail.", "The rest of the states lies in shells that aren't named, such as most elements' outer s, or in no orbital, as between the atoms. Most metals' empty p shells aren't projected on, so their neighbours' counts and shares take in part of that weight.", "The empty d shell of Sr is projected on for the shares, and not for the counts.", "The d shell of Sr is wide enough to take in part of the neighbours' states, so its weight at the Fermi level can be too high.", "These states are calculated without spin–orbit coupling, which would split In 5p and Ir 5d."], "values": {"filled_shells": {"Ir 5d": {"electrons_per_atom": 8.3, "centre_eV": -1.9, "lower_mark_eV": -3.1, "upper_mark_eV": -0.9}, "In 5s": {"electrons_per_atom": 1.2, "centre_eV": -5.59, "lower_mark_eV": -8.2, "upper_mark_eV": -2.1}, "In 5p": {"electrons_per_atom": 2.5, "centre_eV": -2.48, "lower_mark_eV": -6.3, "upper_mark_eV": -0.4}}, "states_at_the_fermi_level_per_eV_per_atom": 0.45, "mean_states_per_eV_per_atom_in_ranges_from_the_fermi_level": {"−1.5 to 0 eV": 0.57, "−0.3 to 0 eV": 0.54, "0 to 0.3 eV": 0.39, "0 to 1.5 eV": 0.38}, "shares_at_the_fermi_level_percent": {"In 5p": 46, "Sr 4d": 25, "Ir 5d": 18, "In 5s": 3, "the rest": 7}, "states_at_the_fermi_level_per_eV_per_atom_of_its_element": {"Sr 4d": 0.34, "Ir 5d": 0.49, "In 5s": 0.031, "In 5p": 0.42}}, "structure": {"cell": {"a": 6.096, "c": 9.36}, "sites": [["Sr", "4f", "1/3", "2/3", 0.0527], ["Ir", "2a", 0, 0, 0], ["In", "6h", 0.8396, 0.6792, 0.25]], "relaxed_in": "r²SCAN", "starting_structure": "a guess, made by putting other elements into a known structure and scaling its cell"}, "ground_state": {"method": "r²SCAN", "program": "our DFT code", "energy_above_hull_meV_per_atom": 58, "magnetic_order": "none"}, "notes_on_the_results": {"notes": ["Within 1.5 eV of the Fermi level the density of states, per eV and atom and averaged over about 0.1 eV, is highest (0.99) at the lower end of that range. Within 1.5 eV of the Fermi level it is lowest (0.28) at +0.35 eV."]}, "run_times": {"this_property": ["Our DFT code, r²SCAN single point with density of states, 2 runs (12 atoms, 196 k-points, 1,183-point k-mesh for the density of states): 18 to 20 s each on 16 vCPUs (AMD EPYC).", "Of these, the runs added for the analysis of the shells (methods run: r²SCAN) used 4.8 vCPU-minutes.", "Of these, the runs added for the analysis of the Fermi level (methods run: r²SCAN) used 5.3 vCPU-minutes.", "A calculation may also rest on runs that weren't added for it."]}}